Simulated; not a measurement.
{"formula": "LiLuF4", "space_group": "I4_1/a", "property": "relaxed structure and ground state", "method": {"name": "r²SCAN0", "program": "dft", "in_general": "The crystal is relaxed with density functional theory in a plane-wave PAW code, using r²SCAN0, a hybrid of r²SCAN with a quarter of exact exchange, with spin. DFT starts from a learned potential's guess (PET-MAD or PET-OMat) where that lies near the starting structure, and from the starting structure too where the guess goes far. A few collinear magnetic orders are tried wherever a moment survives, and the relaxation keeps the starting symmetry unless such an order lowers it. All this is at 0 K, for perfectly ordered crystals, without zero-point energy, spin–orbit coupling, a Hubbard U or long-range dispersion forces. Here r²SCAN relaxes each crystal first and searches its magnetic orders. r²SCAN0 then relaxes it again on a coarser k-mesh, and its energy is corrected to the usual mesh by the change that r²SCAN shows between the two. In HSE06, where we tested it, that leaves an error of about 2 meV per atom in an insulator, and up to 20 in a metal. Where both functionals give a crystal no moments and a gap of over 0.15 eV, and r²SCAN shows that the coarser mesh displaces its structure, that is corrected in the same way."}, "structure": {"origin_choice": 2, "cell": {"a": 5.087, "c": 10.487}, "sites": [["Li", "4a", 0, 0.25, 0.125], ["Lu", "4b", 0, 0.25, 0.625], ["F", "16f", 0.1656, 0.0328, 0.7941]], "relaxed_in": "r²SCAN0", "starting_structure": "a guess, made by putting other elements into another crystal's structure, and relaxing or resizing it with learned potentials", "before_relaxation": {"space_group": "I4_1/a", "origin_choice": 2, "cell": {"a": 5.132, "c": 10.507}, "sites": [["Li", "4a", 0, 0.25, 0.125], ["Lu", "4b", 0, 0.25, 0.625], ["F", "16f", 0.1673, 0.0328, 0.7937]]}}, "values": {"volume_Å3_per_atom": 11.31, "density_g_per_cm3": 6.31, "formation_energy_eV_per_atom": -4.117, "band_gap_eV": 11.39, "least_direct_gap_eV": 11.43, "magnetic_order": "none"}, "notes_on_the_results": {"notes": ["Relaxed LiLuF₄: space group I4_1/a, 12 atoms in the primitive cell, 11.31 Å³ per atom, 6.31 g/cm³", "Neighbours: Li has 4 F at 1.87 Å [LiF₄ tetrahedron, angles 102 to 126°]. Lu has 8 F (4 at 2.20 and 4 at 2.25 Å) [LuF₈ triangular dodecahedron]. F has 1 Li at 1.87 Å and 2 Lu at 2.20 and 2.25 Å. The shortest Li–Lu distance is 3.60 Å, Li–Li 3.65 Å and Lu–Lu 3.65 Å.", "Formation energy: −4.117 eV per atom, from bcc Li (space group Im-3m), hcp Lu (space group P6_3/mmc, ferromagnetic in the lowest state that our search found in r²SCAN0, unlike the real metal) and F₂ molecules.", "Magnetism: no moments.", "r²SCAN had relaxed the crystal to 11.43 Å³ per atom.", "Band gap (r²SCAN0): 11.39 eV, indirect, from a point near k = (0.25, 0.25, 1) to Γ. The least direct gap is 11.43 eV, at Γ. On this structure r²SCAN's gap is 8.06 eV, from a point near k = (0.53, 0.19, 0) to Γ, and its least direct gap is 8.09 eV. Here k is in the reciprocal axes of the conventional cell. r²SCAN puts Lu's filled 4f levels above fluorine's 2p band, which can narrow its own gap."]}, "run_times": {"this_calculation": ["The learned potential PET-MAD, first guess at the structure, which DFT may not use (12 atoms): 15 s on 4 vCPUs (Intel Xeon).", "r²SCAN single point, 4 runs (12 atoms): from 6 s (3×3×3 k-mesh) to 24 s (300 k-points) on 4 vCPUs, summing to 55 s.", "r²SCAN relaxation (12 atoms, 75 k-points, 4 steps): 19 s on 4 vCPUs (Intel Xeon).", "r²SCAN0 relaxation (12 atoms, 3×3×3 k-mesh, 5 steps): 26 s on 16 vCPUs (Intel Xeon).", "r²SCAN single point with band energies, 2 runs (12 atoms, 75 k-points): 16 s (bands at 13 k-points) and 36 s (bands at 81 k-points) on 4 vCPUs (Intel Xeon).", "r²SCAN0 single point with band energies (12 atoms, 4×4×4 k-mesh, bands at 1 k-point): 25 s on 16 vCPUs (Intel Xeon).", "Together these used 23 vCPU-minutes."]}}